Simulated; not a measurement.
{"material": "ScCu", "structure_type": "space group Pm-3m", "space_group": "Pm-3m (221)", "method": "Plane-wave PAW DFT, on a perfect, fully ordered crystal. r²SCAN, PBEsol and RPBE each relaxed it at 0 K within its space group, and searched its primitive cell for a lower electronic or magnetic state. Each keeps its own lattice. The main method is r²SCAN, whose lattice and moments any further method takes, with no such search. Spin–orbit coupling is left out unless it's named. The values are thermal means at 295 K over the interpolated bands' Fermi surface, of both spins. ρλ is the resistivity times the mean free path if every state has the same path, and at equal specularity and reflection a lower one usually means that walls and grain boundaries cost less. Its mean is that of the mean conductivity. The ballistic conductance is per area of the named plane. Sheets are counted in the double-zone scheme where the space group sticks bands together. A separate HSE06 run did search for a lower state, and the doubts give its result. These values have no lab check of their own.", "conventional_cell_by_method": {"r²SCAN": {"a_A": 3.2369}, "PBEsol": {"a_A": 3.2094}, "RPBE": {"a_A": 3.297}}, "primitive_cell_in_r²SCAN": {"vectors_A": [[3.2369, 0.0, 0.0], [0.0, 3.2369, 0.0], [0.0, 0.0, 3.2369]], "fractional_sites": [["Sc", 0.0, 0.0, 0.0], ["Cu", 0.5, 0.5, 0.5]]}, "by_method": {"r²SCAN": {"rho_lambda_1e-16_ohm_m2": 9.32, "ballistic_conductance_1e15_S_m2": {"(001)": 0.728, "(110)": 0.809, "(111)": 0.836, "mean over all planes": 0.805}, "area_of_both_spins_per_A2": 32.8, "mean_speed_1e5_m_s": 5.87, "states_per_eV_and_atom": 0.619}, "PBEsol": {"rho_lambda_1e-16_ohm_m2": 9.51, "ballistic_conductance_1e15_S_m2": {"(001)": 0.713, "(110)": 0.789, "(111)": 0.812, "mean over all planes": 0.788}, "area_of_both_spins_per_A2": 32.1, "mean_speed_1e5_m_s": 5.35, "states_per_eV_and_atom": 0.628}, "RPBE": {"rho_lambda_1e-16_ohm_m2": 9.98, "ballistic_conductance_1e15_S_m2": {"(001)": 0.682, "(110)": 0.754, "(111)": 0.777, "mean over all planes": 0.751}, "area_of_both_spins_per_A2": 30.6, "mean_speed_1e5_m_s": 5.17, "states_per_eV_and_atom": 0.679}, "r²SCAN with spin–orbit coupling": {"rho_lambda_1e-16_ohm_m2": 9.34, "ballistic_conductance_1e15_S_m2": {"(001)": 0.727, "(110)": 0.807, "(111)": 0.834, "mean over all planes": 0.803}, "area_of_both_spins_per_A2": 32.7, "mean_speed_1e5_m_s": 5.86, "states_per_eV_and_atom": 0.618}, "LAK": {"rho_lambda_1e-16_ohm_m2": 8.87, "ballistic_conductance_1e15_S_m2": {"(001)": 0.76, "(110)": 0.854, "(111)": 0.893, "mean over all planes": 0.846}, "area_of_both_spins_per_A2": 34.5, "mean_speed_1e5_m_s": 6.15, "states_per_eV_and_atom": 0.613}, "TASK": {"rho_lambda_1e-16_ohm_m2": 8.96, "ballistic_conductance_1e15_S_m2": {"(001)": 0.75, "(110)": 0.844, "(111)": 0.88, "mean over all planes": 0.837}, "area_of_both_spins_per_A2": 34.1, "mean_speed_1e5_m_s": 6.57, "states_per_eV_and_atom": 0.573}, "HSE06": {"rho_lambda_1e-16_ohm_m2": 9.0, "ballistic_conductance_1e15_S_m2": {"(001)": 0.753, "(110)": 0.841, "(111)": 0.874, "mean over all planes": 0.833}, "area_of_both_spins_per_A2": 34.0, "mean_speed_1e5_m_s": 7.15, "states_per_eV_and_atom": 0.534}}, "mean_rho_lambda": {"range_across_methods_as_percent_of_their_mean": 12.0, "over_copper's_in_the_same_functional": {"r²SCAN": 1.42, "PBEsol": 1.46, "RPBE": 1.44, "r²SCAN with spin–orbit coupling": 1.42, "LAK": 1.35, "TASK": 1.36, "HSE06": 1.37}}, "sheets_in_r²SCAN_at_0_K_with_at_least_1_percent_of_the_area": [{"copies": 1, "form": "closed, around holes", "percent_of_the_area": 53.0, "mean_speed_1e5_m_s": 6.68}, {"copies": 1, "form": "closed, around electrons", "percent_of_the_area": 46.0, "mean_speed_1e5_m_s": 4.93}], "percent_of_the_projected_states_within_0.1_eV_of_the_Fermi_level_in_r²SCAN": {"Sc s": 4, "Sc p": 8, "Sc d": 59, "Cu s": 3, "Cu p": 16, "Cu d": 9}, "notes_on_the_results": {"doubts": ["In HSE06 the program warned of a possible lower state, with a gap or unpaired spins, though true metals can get that warning too. A search of the primitive cell found none."]}, "run_times": ["r²SCAN relaxation of the crystal, with a search for lower electronic states, in the DFT code (2 atoms): 13 s on 32 vCPUs (AMD EPYC).", "PBEsol relaxation of the crystal, with a search for lower electronic states, in the DFT code (2 atoms): 9 s on 32 vCPUs (AMD EPYC).", "RPBE relaxation of the crystal, with a search for lower electronic states, in the DFT code (2 atoms): 12 s on 32 vCPUs (AMD EPYC).", "r²SCAN Fermi surface, in the DFT code (2 atoms): 8 s on 16 vCPUs (Intel Xeon Platinum 8488C).", "PBEsol Fermi surface, in the DFT code (2 atoms): 4 s on 16 vCPUs (Intel Xeon 6975P-C).", "RPBE Fermi surface, in the DFT code (2 atoms): 4 s on 16 vCPUs (Intel Xeon 6975P-C).", "r²SCAN with spin–orbit coupling Fermi surface, in the DFT code (2 atoms): 9 s on 16 vCPUs (Intel Xeon 6975P-C).", "LAK Fermi surface, in the DFT code (2 atoms): 8 s on 16 vCPUs (Intel Xeon 6975P-C).", "TASK Fermi surface, in the DFT code (2 atoms): 7 s on 16 vCPUs (Intel Xeon Platinum 8488C).", "HSE06 Fermi surface, in the DFT code (2 atoms): 14 s on 16 vCPUs (Intel Xeon Platinum 8488C).", "HSE06 Fermi surface after a search for lower electronic states, in the DFT code (2 atoms): 84 s on 16 vCPUs (Intel Xeon)."]}